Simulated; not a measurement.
{"material": "amorphous Ge₂₉Si₁₆Sb₈S₂₈.₇Te₁₈.₃", "family": "chalcogenide glasses", "design": {"Ge": 29, "As": 0, "Sb": 8, "Si": 16, "Ga": 0, "chalcogens": {"S": 61, "Te": 39}}, "nominal_atomic_percent": {"Ge": 29, "Si": 16, "Sb": 8, "S": 28.67, "Te": 18.33}, "method": "One small cell of this glass, which a learned potential quenched from the melt. r²SCAN-D3 in the DFT code relaxed the atoms without spin, in a cell whose volume the potential had set, and HSE06 was run on the result. A gap lies between a cell's highest filled and lowest empty levels at Γ. The gap without tail states leaves about four orbitals per hundred atoms out of each band. The formation energy is from the elements' crystals, with no correction. The quench is many orders of magnitude faster than any real melt's, and the glass has no hydrogen or pores, so a deposited film may be denser or lighter. This composition may crystallise or unmix when it is really melted. In tests r²SCAN-D3 lowered the potential's resting cells by 20 to 75 meV/atom, so the potential's structures are approximate.", "check_against_measurements": "None of these values has been checked against measurements.", "atoms_in_the_cell": {"Ge": 23, "S": 23, "Sb": 6, "Si": 13, "Te": 15}, "shows_crystalline_order": false, "formation_energy_ev_per_atom": -0.182, "r2scan_gap_ev": 0.492, "r2scan_gap_without_tail_states_ev": 1.373, "hse06_gap_ev": 0.725, "hse06_gap_without_tail_states_ev": 1.734, "relaxation": {"converged": true, "steps": 8, "energy_change_ev": -1.227, "largest_force_left_ev_per_angstrom": 0.059}, "structure_from_the_learned_potential": {"cubic_cell_side_angstrom": 13.389, "positions_angstrom": {"Ge": [[2.512, 1.77, 2.199], [10.479, 4.901, 4.374], [0.674, 10.841, 0.459], [0.683, 12.647, 4.059], [10.577, 2.675, 12.818], [0.429, 3.055, 5.229], [3.624, 11.729, 2.644], [8.704, 2.946, 3.808], [7.93, 12.796, 3.545], [12.572, 0.022, 7.061], [6.255, 3.614, 3.242], [9.331, 8.784, 8.554], [0.572, 6.202, 7.273], [9.129, 9.019, 4.622], [8.854, 10.594, 2.695], [1.978, 1.31, 4.578], [1.6, 12.825, 1.655], [12.083, 13.28, 10.99], [7.186, 6.456, 6.26], [8.23, 2.296, 6.254], [5.428, 13.182, 3.512], [12.72, 3.107, 8.785], [11.477, 6.277, 6.319]], "S": [[7.665, 8.361, 10.221], [5.844, 10.485, 0.049], [7.366, 4.125, 13.134], [3.845, 4.068, 11.952], [0.077, 9.832, 10.083], [10.93, 0.407, 12.839], [12.034, 5.396, 2.784], [5.756, 12.632, 9.221], [9.088, 10.879, 12.249], [8.136, 7.784, 0.315], [9.534, 2.997, 10.778], [10.885, 8.198, 11.823], [6.256, 2.73, 9.873], [2.532, 9.2, 7.84], [2.073, 7.02, 10.795], [3.915, 0.551, 11.572], [7.349, 0.634, 12.123], [3.499, 10.469, 10.993], [12.076, 12.318, 5.066], [9.184, 1.07, 2.64], [5.676, 8.684, 2.711], [2.152, 12.478, 8.821], [5.391, 6.918, 12.163]], "Sb": [[4.546, 5.507, 2.207], [4.263, 0.617, 5.808], [11.483, 2.453, 6.433], [0.602, 1.705, 10.702], [1.961, 4.315, 1.586], [13.03, 3.857, 12.323]], "Si": [[3.949, 5.971, 10.94], [8.821, 8.77, 11.908], [12.952, 11.163, 11.71], [7.209, 9.417, 1.348], [3.854, 12.393, 10.133], [2.326, 7.236, 8.661], [2.014, 10.457, 9.478], [7.6, 2.679, 11.529], [5.371, 5.002, 13.18], [11.067, 10.162, 12.694], [5.823, 0.805, 10.663], [0.524, 4.928, 3.704], [4.335, 9.828, 1.456]], "Te": [[5.485, 3.175, 5.799], [1.613, 6.867, 4.896], [11.608, 10.3, 1.77], [4.525, 6.003, 8.49], [1.648, 3.723, 7.487], [12.181, 5.325, 10.053], [2.449, 10.834, 4.795], [8.452, 6.575, 3.731], [10.689, 12.72, 8.854], [7.357, 9.211, 6.605], [11.52, 8.815, 5.643], [5.15, 1.694, 1.696], [9.368, 6.015, 7.945], [2.173, 8.695, 0.809], [8.172, 13.025, 6.146]]}}, "structure_relaxed_by_dft": {"cubic_cell_side_angstrom": 13.389, "positions_angstrom": {"Ge": [[2.485, 1.716, 2.302], [10.529, 4.795, 4.312], [0.913, 10.8, 0.327], [0.761, 12.524, 4.179], [10.529, 2.783, 12.95], [0.357, 2.966, 5.162], [3.583, 11.681, 2.79], [8.516, 2.967, 3.986], [7.924, 12.833, 3.712], [12.708, 13.318, 7.159], [6.084, 3.627, 3.154], [9.446, 8.672, 8.655], [0.519, 6.194, 7.06], [9.171, 9.181, 4.614], [9.079, 10.807, 2.656], [1.982, 1.197, 4.695], [1.579, 12.752, 1.778], [12.178, 13.341, 10.999], [7.268, 6.571, 6.213], [8.047, 2.5, 6.47], [5.431, 13.111, 3.556], [12.558, 3.144, 8.576], [11.431, 6.348, 6.2]], "S": [[7.755, 8.385, 10.28], [5.891, 10.786, 0.228], [7.075, 4.092, 13.21], [3.642, 4.158, 11.848], [0.045, 9.929, 9.903], [11.061, 0.523, 12.827], [12.054, 4.98, 2.613], [5.935, 12.447, 9.532], [9.235, 10.898, 12.343], [7.973, 7.935, 0.365], [9.472, 3.199, 10.844], [10.902, 8.125, 11.924], [6.159, 2.596, 9.966], [2.485, 9.142, 7.775], [1.905, 7.031, 10.68], [3.907, 0.368, 11.709], [7.404, 0.733, 12.337], [3.484, 10.273, 10.988], [12.126, 12.256, 5.114], [8.96, 1.188, 2.68], [5.745, 8.764, 2.816], [2.41, 12.403, 8.773], [5.261, 6.953, 12.004]], "Sb": [[4.411, 5.556, 2.146], [4.364, 0.606, 5.872], [11.39, 2.233, 6.287], [0.562, 1.815, 10.416], [1.971, 4.224, 1.485], [12.949, 3.854, 12.138]], "Si": [[3.797, 6.019, 10.802], [8.872, 8.807, 12.003], [13.037, 11.162, 11.634], [7.244, 9.646, 1.477], [3.948, 12.21, 10.252], [2.199, 7.178, 8.561], [2.038, 10.402, 9.42], [7.592, 2.743, 11.565], [5.178, 5.084, 13.061], [11.216, 10.13, 12.667], [5.874, 0.698, 10.895], [0.565, 4.81, 3.6], [4.435, 9.888, 1.548]], "Te": [[5.3, 3.232, 5.698], [1.576, 6.853, 4.715], [12.067, 10.306, 1.637], [4.402, 5.961, 8.367], [1.52, 3.781, 7.346], [12.147, 5.35, 9.883], [2.478, 10.705, 4.91], [8.622, 6.67, 3.742], [10.707, 12.769, 8.881], [7.484, 9.263, 6.718], [11.588, 8.896, 5.552], [5.084, 1.575, 1.754], [9.39, 5.909, 7.846], [2.442, 8.608, 0.739], [7.995, 13.26, 6.287]]}}, "run_times": ["a learned potential's quench at 0.5 K/ps in LAMMPS, 4 melts to a run, 4 runs (399 to 401 atoms): 6,040 to 7,192 s each on 4 vCPUs (AMD EPYC, Intel Xeon).", "a learned potential's quench of 6 small cells in LAMMPS (80 atoms): 229 s on 4 vCPUs (AMD EPYC).", "r²SCAN-D3 relaxation, 6 runs (77 to 82 atoms): 119 to 263 s each on 16 vCPUs (AMD EPYC, Intel Xeon).", "r²SCAN-D3 single point, 6 runs (77 to 82 atoms): 8 to 16 s each on 16 vCPUs (AMD EPYC).", "HSE06 single point, 6 runs (77 to 82 atoms): 24 to 45 s each on 16 vCPUs (AMD EPYC, Intel Xeon)."]}